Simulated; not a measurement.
{"property": "cleavage with guests", "host": "Si", "host_structure": "diamond-cubic", "plane": "(1 1 1)", "guest": "Ni between sites", "coverage": "1.95 per nm², which is 1 in 4 of the plane's own cells", "series": ["The cleavage of diamond-cubic Si on (1 1 1), with guests between sites, 1 in 4 cells", "The cleavage of diamond-cubic Si on (1 1 1), with Ni between sites"], "definition": "The guests lie in an ordered sheet at the cut. The work of separation is the energy to part the crystal at a cut, per unit area, and so is the sum of the two new faces' energies. The rigid one moves the two sides apart with no atom relaxed, and the traction is its slope with the opening. The relaxed work's change for each guest is the guest's energy on the new face less that in the crystal, which is the segregation energy in Rice and Wang's theory of embrittlement. A negative one weakens the crystal. The number of guests is fixed, as in a fast fracture, and every cell is neutral. The relaxed work takes them from their lowest form in the crystal to their lowest on a face, and the rigid one parts the crystal as it has relaxed around them. The rigid values are those of one cut. The cut one layer further along, or one that leaves the guests on the other half, can be weaker. Other defects of the same atoms in the crystal, such as a guest on a host atom's site, with that atom pushed out, weren't searched, and may be lower. The z axis is the plane's normal, so a slab's upper face is (1 1 1).", "method": "r²SCAN in VASP 6.6.1 (a patched build), on 48 sites that are 18.8 Å thick, in a cell of 7.69 × 7.69 Å at 60°, with about 12.5 Å of vacuum once they're apart. The learned potential PET-MAD ranked the plane's cuts, of which r²SCAN's lowest was taken, and searched the clean faces for a reconstruction in this cell. It then relaxed the guest from a grid over the faces and from just under them, and from the crystal's empty spheres and bonds near the cut, in 268 relaxations. r²SCAN relaxed the lowest forms, and every value and structure here is DFT's. In the crystal the plane's lattice and the cell's lean were held, and its height relaxed on the coarser mesh, so the traction at no opening isn't quite zero. Moments were tried with the guest in the crystal and on a face. Proposed forms in which a layer peels off, or a whole dense plane of a clean face slides onto other sites, were left out, since in a metastable crystal they begin another phase. The slab's middle, with 16 of its atoms, was held as in the crystal. The rest was relaxed on 9 k-points, and the energy is on 25 k-points, with Gaussian smearing of 0.1 eV and, where its faces differ, a dipole correction. A relaxation had that only if the slab has a gap and its two vacuum levels differ by over 1 eV. The closed cell has the same points in the plane, and its cut was opened by lengthening its third vector, with fewer points along that as it opens. All values are from plane waves to 600 eV and the PAW datasets Si and Ni_sv_GW. Stresses were corrected for the basis's Pulay stress. Moments, parallel on each face, were tried on the atoms that lose bonds, in the rigid cut and in any low slab with a gap under 0.6 eV. A magnetic state is given if it's over 4 meV lower, so where moments are just setting in, a traction can be too high by a few per cent of the peak. PBEsol and r²SCAN+rVV10 repeated the key energies, and the traction at r²SCAN's peak, as single points on its structures, strained to their own lattices, but for r²SCAN+rVV10, which is on r²SCAN's. HSE06 repeated the relaxed work on the unstrained structures and 4 k-points, with r²SCAN's change to the finer mesh added. The other functionals had the starting moments of r²SCAN's magnetic states, and tried no others. Bader's charges are from critic2. Its grid moves them by up to 0.07 e among the perfect crystal's like atoms, whose mean is given. In Si's buckled faces they make the raised atoms positive, though those are usually held to take the electrons, so they aren't a measure of how the dangling bonds are filled. Neighbours are listed out to 2.87 Å, or to 1.22 times the nearest one's distance if that is more, and gaps are those on the k-mesh. There is no spin–orbit coupling, zero-point motion or temperature.", "known_errors": "Values of this sort haven't been checked against measurements. In a few tests, a finer k-mesh, a thicker slab or single points in a second code, our DFT code, moved a guest's change in the relaxed work by about 0.01 eV, or under 1% of its cell's work. A harder search of 9 random cases moved none by over 0.01 eV. Those forms are included, but a face, or a guest on a site, may have a lower one too. The changes in the rigid work and the traction depend far more on the guest's form, and on how it lies to the cut: with N in AlN, two equally low forms give the first as 0.0 and −1.0 eV. ", "doubts": ["Some of these results are doubtful; see the notes after them."], "change_in_the_relaxed_work_eV_per_guest": {"r2SCAN": -1.17, "PBEsol": -1.14, "r2SCAN+rVV10": -1.15, "HSE06": -1.06}, "agreement_on_that_change": "The methods agree on the sign. They span 0.11 eV, or 10% of their mean size.", "change_in_the_relaxed_work_percent": {"r2SCAN": -12.1, "PBEsol": -12.5, "r2SCAN+rVV10": -10.9, "HSE06": -10.8}, "change_in_the_peak_traction_percent": {"r2SCAN": -5.2, "PBEsol": -2.8, "r2SCAN+rVV10": -4.8}, "agreement_on_the_traction's_change": "The methods agree on the sign. They span 2.4 percentage points, or 56% of their mean size.", "relaxed_work_of_separation_J_per_m2": {"with_guests": {"r2SCAN": 2.66, "PBEsol": 2.48, "r2SCAN+rVV10": 2.94, "HSE06": 2.73}, "clean": {"r2SCAN": 3.03, "PBEsol": 2.84, "r2SCAN+rVV10": 3.3, "HSE06": 3.06}}, "peak_traction_GPa": {"with_guests": {"r2SCAN": 21.1, "PBEsol": 20.8, "r2SCAN+rVV10": 21.7}, "clean": {"r2SCAN": 22.2, "PBEsol": 21.4, "r2SCAN+rVV10": 22.7}}, "cut": {"bonds_broken_in_the_cell": "4 Si–Si of 2.36 Å", "outermost_atoms": "4 Si on both faces", "gap_between_its_atomic_planes_ang": 2.36}, "perfect_crystal_r2SCAN": {"space_group": "Fd-3m (227)", "conventional_cell_to_which_the_indices_refer": {"a_ang": 5.44}, "gap_eV": 0.8, "atoms": [{"element": "Si", "neighbours_ang": "4 Si at 2.356", "bader_charge_e": 0.0}]}, "guest_in_the_crystal_r2SCAN": {"distance_from_the_cut's_middle_ang": 0.12, "neighbours_ang": "3 Si at 2.294, 3 Si at 2.371", "bader_charge_e": -0.24, "expansion_along_the_normal_ang": 0.02, "gap_eV": 0.28, "starts_on_the_coarser_mesh": [{"start": "one of the search's", "energy_eV": 0.01, "distance_from_the_cut's_middle_ang": 0.02, "neighbours_ang": "3 Si at 2.307, 3 Si at 2.322"}, {"start": "a shake of the best", "ended": "as the one given"}], "structure": {"cell_ang": [[7.693, 0.0, 0.0], [3.847, 6.663, 0.0], [0.0, 0.0, 18.865]], "atoms_ang": ["Si 1.865 1.188 1.206", "Si 3.803 2.268 1.977", "Si 3.838 2.265 4.330", "Si 5.761 3.377 5.109", "Si 5.750 3.364 7.464", "Si 7.672 4.473 8.248", "Si 7.669 4.470 10.603", "Si 9.592 5.580 11.385", "Si 9.585 5.572 13.741", "Si 11.502 6.689 14.529", "Si 11.527 6.702 16.883", "Si 13.435 7.819 17.664", "Si 3.838 4.478 1.181", "Si 5.743 5.577 1.976", "Si 5.781 5.600 4.323", "Si 7.697 6.707 5.112", "Si 7.677 6.696 7.468", "Si 9.600 7.806 8.251", "Si 9.596 7.804 10.607", "Si 11.520 8.914 11.394", "Si 11.518 8.912 13.752", "Si 13.440 10.021 14.550", "Si 13.485 10.044 16.913", "Si 15.402 11.153 17.690", "Si 5.677 1.098 1.147", "Si 7.593 2.204 1.956", "Si 7.667 2.248 4.315", "Si 9.595 3.361 5.099", "Si 9.590 3.359 7.456", "Si 11.514 4.470 8.240", "Si 11.512 4.468 10.594", "Si 13.433 5.578 11.379", "Si 13.412 5.564 13.734", "Si 15.337 6.675 14.491", "Si 15.393 6.705 16.825", "Si 17.292 7.804 17.650", "Si 7.698 4.412 1.205", "Si 9.601 5.552 1.977", "Si 9.614 5.585 4.330", "Si 11.539 6.694 5.108", "Si 11.522 6.693 7.463", "Si 13.443 7.803 8.247", "Si 13.440 7.802 10.603", "Si 15.362 8.912 11.386", "Si 15.352 8.908 13.741", "Si 17.278 10.010 14.529", "Si 17.303 10.024 16.883", "Si 19.227 11.114 17.661", "Ni 3.166 -0.358 0.111"]}}, "guest_on_a_face_r2SCAN": {"face": "upper", "height_over_the_host's_outermost_atom_ang": -2.3, "neighbours_ang": "1 Si at 2.243, 2 Si at 2.338, 2 Si at 2.392, 1 Si at 2.478", "bader_charge_e": -0.39, "slab_gap_eV": 0.0, "work_function_eV": {"upper_face": 4.72, "lower_face": 4.77}, "starts_on_the_coarser_mesh": [{"start": "one of the search's", "energy_eV": 0.92, "face": "upper", "height_over_the_host's_outermost_atom_ang": -0.19, "neighbours_ang": "3 Si at 2.180, 3 Si at 2.565"}, {"start": "one of the search's", "energy_eV": 1.52, "face": "upper", "height_over_the_host's_outermost_atom_ang": 1.06, "neighbours_ang": "1 Si at 2.277, 3 Si at 2.305"}, {"start": "one of the search's", "energy_eV": 0.62, "face": "upper", "height_over_the_host's_outermost_atom_ang": -0.76, "neighbours_ang": "2 Si at 2.297, 2 Si at 2.330, 2 Si at 2.445"}, {"start": "one of the search's", "ended": "as the one given"}, {"start": "one of the search's", "energy_eV": 0.01}, {"start": "a trial of moments", "energy_eV": 1.22, "face": "upper", "height_over_the_host's_outermost_atom_ang": 1.23, "neighbours_ang": "3 Si at 2.375, 1 Si at 2.417", "moment_muB": 0.98}, {"start": "a trial of moments on the proposal", "energy_eV": 1.23, "face": "upper", "height_over_the_host's_outermost_atom_ang": 1.24, "neighbours_ang": "3 Si at 2.380, 1 Si at 2.426", "moment_muB": 1.0}, {"start": "a trial of moments on the proposal", "energy_eV": 0.64, "face": "upper", "height_over_the_host's_outermost_atom_ang": -0.77, "neighbours_ang": "2 Si at 2.294, 2 Si at 2.333, 1 Si at 2.435, 1 Si at 2.456"}, {"start": "a trial of moments on the proposal", "energy_eV": 0.01}, {"start": "a trial of moments on the proposal", "energy_eV": 0.01}, {"start": "a shake of the best", "energy_eV": 0.0}], "structure": {"cell_ang": [[7.693, 0.0, 0.0], [3.847, 6.663, 0.0], [0.0, 0.0, 29.0]], "atoms_ang": ["Si 1.919 0.023 6.339", "Si 3.843 1.146 5.854", "Si 3.843 2.286 9.404", "Si 5.766 3.319 10.251", "Si 5.766 3.333 12.532", "Si 7.689 4.444 13.317", "Si 7.689 4.444 15.673", "Si 9.613 5.554 16.458", "Si 9.626 5.578 18.736", "Si 11.536 6.618 19.585", "Si 11.536 7.805 22.797", "Si 13.578 8.836 22.597", "Si 3.843 3.118 7.170", "Si 5.766 4.507 7.119", "Si 5.766 5.483 9.338", "Si 7.689 6.655 10.077", "Si 7.689 6.665 12.532", "Si 9.613 7.775 13.317", "Si 9.613 7.775 15.673", "Si 11.536 8.886 16.458", "Si 11.536 8.907 18.908", "Si 13.448 10.087 19.661", "Si 13.427 11.046 21.875", "Si 15.383 12.366 21.789", "Si 5.766 0.023 6.339", "Si 7.689 1.146 5.850", "Si 7.689 2.286 9.404", "Si 9.613 3.319 10.251", "Si 9.613 3.333 12.532", "Si 11.536 4.444 13.317", "Si 11.536 4.444 15.673", "Si 13.459 5.554 16.458", "Si 13.446 5.578 18.736", "Si 15.383 6.569 19.554", "Si 15.383 7.670 23.541", "Si 17.187 8.836 22.597", "Si 7.689 3.116 7.169", "Si 9.612 4.507 7.119", "Si 9.612 5.483 9.338", "Si 11.536 6.655 10.076", "Si 11.536 6.665 12.532", "Si 13.459 7.775 13.317", "Si 13.459 7.775 15.673", "Si 15.383 8.886 16.458", "Si 15.383 8.938 18.923", "Si 17.317 10.087 19.661", "Si 17.338 11.046 21.875", "Si 19.229 12.483 21.941", "Ni 15.383 8.053 21.237"]}}, "clean_slab_r2SCAN": {"ionisation_energy_of_the_highest_filled_level_which_may_be_a_surface_state_eV": 4.97, "largest_move_from_the_crystal's_sites_ang": 1.62, "gain_over_the_plane's_own_cell_by_reconstructing_J_per_m2": 0.12}, "rigid_opening_with_guests_r2SCAN": {"columns": ["opening_ang", "energy_J_per_m2", "traction_GPa", "gap_eV", "largest_moment_muB"], "rows": ["0 | 0.0 | 0.03 | 0.28 | –", "0.25 | 0.253 | 16.9 | 0.38 | –", "0.45 | 0.639 | 20.7 | 0.42 | –", "0.56 | 0.869 | 21.1 | 0.42 | –", "0.65 | 1.058 | 20.9 | 0.41 | –", "0.9 | 1.564 | 19.3 | 0.34 | –", "1.4 | 2.414 | 14.5 | 0.14 | –", "2.2 | 3.084 | 3.76 | 0.31 | 0.74", "apart | 3.312 | – | 0.23 | 0.88"]}, "rigid_opening_clean_r2SCAN": {"columns": ["opening_ang", "energy_J_per_m2", "traction_GPa", "gap_eV", "largest_moment_muB"], "rows": ["0 | 0.0 | 0.01 | 0.81 | –", "0.25 | 0.252 | 17.1 | 0.78 | –", "0.45 | 0.648 | 21.6 | 0.74 | –", "0.6 | 0.979 | 22.2 | 0.7 | –", "0.65 | 1.09 | 22.2 | 0.68 | –", "0.9 | 1.627 | 20.5 | 0.51 | –", "1.4 | 2.517 | 13.9 | 0.2 | 0.09", "2.2 | 3.052 | 2.63 | 0.53 | 0.24", "apart | 3.193 | – | 0.68 | 0.26"]}, "notes_on_the_results": {"doubts": ["From either of two starts, a single point for PBEsol's value kept under half the moments of the state that it repeats, so it may be another magnetic state's.", "The clean slab's relaxation reaches its held middle, whose bonds changed by up to 4.2% and whose forces reach 0.6 eV/Å. So a thicker slab may give a lower work.", "The rigid cut was tried with the guest on either half, and that of the lower work is given."]}, "run_times": ["r²SCAN relaxation of the crystal, in VASP (2 atoms): 70 s on 16 vCPUs (AMD EPYC).", "a search of cuts and their faces on the learned potential PET-MAD (12 atoms): 92 s on 16 vCPUs (AMD EPYC).", "r²SCAN relaxation of a slab, in VASP, 2 runs (12 atoms): 86 to 318 s each on 16 vCPUs (AMD EPYC).", "r²SCAN relaxation of a slab, from a shake, in VASP (12 atoms): 446 s on 16 vCPUs (AMD EPYC).", "a search of faces in a wider cell on the learned potential PET-MAD (48 atoms): 636 s on 16 vCPUs (AMD EPYC).", "r²SCAN relaxation of a slab, in VASP, 14 runs (48 to 49 atoms): 457 to 7,872 s each on 32 vCPUs (AMD EPYC, Intel Xeon).", "r²SCAN trial of moments, in VASP, 11 runs (48 to 49 atoms): 855 to 9,027 s each on 32 vCPUs (AMD EPYC, Intel Xeon).", "r²SCAN relaxation of a slab, from a shake, in VASP, 2 runs (48 to 49 atoms): 755 to 1,895 s each on 32 vCPUs (AMD EPYC, Intel Xeon).", "a search of a guest's sites on the learned potential PET-MAD (48 atoms): 488 s on 16 vCPUs (AMD EPYC).", "r²SCAN single point of the closed cell, in VASP, 5 runs (48 to 49 atoms): 81 to 730 s each on 32 vCPUs (AMD EPYC, Intel Xeon).", "r²SCAN single point of a slab, in VASP, 7 runs (48 to 49 atoms): 183 to 21,184 s each on 32 vCPUs (AMD EPYC, Intel Xeon).", "r²SCAN single point of a partly opened cut, in VASP, 14 runs (48 to 49 atoms): 276 to 7,832 s each on 32 vCPUs (AMD EPYC, Intel Xeon).", "PBEsol relaxation of the crystal, in VASP (2 atoms): 32 s on 16 vCPUs (AMD EPYC).", "PBEsol single point of the closed cell, in VASP, 2 runs (48 to 49 atoms): 170 to 1,058 s each on 32 vCPUs (AMD EPYC).", "PBEsol single point of a slab, in VASP, 5 runs (48 to 49 atoms): 252 to 9,277 s each on 32 vCPUs (AMD EPYC).", "PBEsol single point of a partly opened cut, in VASP, 2 runs (48 to 49 atoms): 192 to 660 s each on 32 vCPUs (AMD EPYC, Intel Xeon).", "r²SCAN+rVV10 single point of the closed cell, in VASP, 2 runs (48 to 49 atoms): 170 to 700 s each on 32 vCPUs (AMD EPYC).", "r²SCAN+rVV10 single point of a slab, in VASP, 5 runs (48 to 49 atoms): 531 to 10,457 s each on 32 vCPUs (AMD EPYC, Intel Xeon).", "r²SCAN+rVV10 single point of a partly opened cut, in VASP, 2 runs (48 to 49 atoms): 390 to 1,463 s each on 32 vCPUs (AMD EPYC).", "HSE06 single point of the closed cell, in VASP, 2 runs (48 to 49 atoms): 252 to 2,719 s each on 32 vCPUs (AMD EPYC).", "HSE06 single point of a slab, in VASP, 2 runs (48 to 49 atoms): 743 to 3,412 s each on 32 vCPUs (AMD EPYC).", "a search of a guest's sites under the faces on the learned potential PET-MAD, 2 runs (48 atoms): 44 to 64 s each on 16 vCPUs (AMD EPYC, Intel Xeon).", "a search of a guest's sites in the crystal on the learned potential PET-MAD (48 atoms): 175 s on 16 vCPUs (AMD EPYC).", "r²SCAN relaxation of the crystal with its guest, in VASP (49 atoms): 2,705 s on 32 vCPUs (AMD EPYC).", "r²SCAN relaxation of the crystal with its guest, from a shake, in VASP (49 atoms): 4,032 s on 32 vCPUs (AMD EPYC)."]}